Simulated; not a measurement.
{"reaction": "AlF3 + SiH2I2 → AlF2I + SiH2FI", "what": "Exchange of ligands in the gas: F on Al changes places with I on the Si of SiH2I2.", "about": "One reaction of two uncharged molecules in the gas. The first is a precursor for atomic layer or chemical vapour deposition, a fragment of one or the product of its earlier exchanges, and the other a co-reactant, etchant, by-product or radical that it may meet. Such reactions run where doses overlap, and are only analogues of those on a surface. The reaction was listed by rule, so the same pair may react faster in another way, and its molecules may never have been made. Each is taken as a monomer, though some, such as BH3 and many of Al's, dimerise. Formulas show which atoms are joined, and no multiple bonds.", "method": {"program": "PySCF 2.15.1, in Gaussian basis sets with density fitting. Elements beyond Kr have scalar-relativistic core potentials, and lighter ones no relativity.", "search": "The learned potential OrbMol-v2 searched each molecule's shapes, conformers and spins. It sought the path from random guesses with the bonds half made, and by drawing the free molecules together, and followed each saddle down on both sides. Isomers of one complex are taken to interconvert freely.", "structures": "The lowest few forms of each molecule and the lowest path's saddles were relaxed in ωB97X-D3(BJ), in def2-TZVP with def2-SVP on C and H. So were that path's intermediates, and the reactants' complex and the deepest one where the potential binds them by over 34 kJ/mol, in one whole spin. That functional also gave the harmonic vibrations (by finite differences), the dipoles, the Mayer bond orders and the Hirshfeld charges, whose free atoms are spherical, spin-restricted Hartree–Fock ones.", "energies": "Single points on those structures in def2-TZVPD, with no counterpoise correction. ωB97M-V is the main method, and each molecule has the spin that is lowest in it. Open shells are unrestricted, and so is a singlet saddle, pair's complex or molecule with a partly filled d shell, where ωB97X-D3(BJ) finds that lower. Those states were tested for stability only in that functional, from which the others start. The d⁰ molecules of Cr, Ru and Os were tested too, unless a doubt says otherwise, but are taken as open shells only where all four functionals prefer that by 8 kJ/mol or more, since exact exchange favours it. Other singlet molecules are restricted and untested. r²SCAN has no exact exchange, and usually puts barriers too low. Spin–orbit coupling is left out, but for the levels of free O, OH and halogen atoms, which are from separate first-order PBE0 runs in our DFT code.", "CCSD(T)": "On restricted Hartree–Fock orbitals with a frozen core, in def2-TZVPP, plus MP2's change on going to def2-QZVPP. It isn't extrapolated to a complete basis. Transition metals' outer s and p shells, and the d shells of Ga to Br and In to I, are correlated in these valence bases with no counterpoise correction, which overbinds their saddles and complexes (by up to 26 kJ/mol, or 39%, in a few tests in MP2).", "thermal_terms": "Ideal gases at 1 bar, of rigid rotors with unscaled harmonic vibrations, each in one conformer. The entropy of modes under about 100 cm⁻¹ is damped by Grimme's formula. All the methods share these terms.", "rates": "Transition-state theory from the free reactants over each saddle, with Eckart's tunnelling. That is in series with their meeting, as hard spheres 5 Å across, and with the products' parting, by detailed balance with such a meeting (or for a single product, with its falling apart at kT/h). They're forward rates, in the limit of high pressure, with any complex in a steady state. An error of 10 kJ/mol changes one eightfold at 300 °C. The shared entropies' error can be tenfold too, and isn't in the spread."}, "known_errors": ["Against measurements on small molecules, ωB97M-V missed three of our five marks. Its reaction enthalpies are off by 7 kJ/mol on average (8%) in 27 cases with no transition metal, which passed, and by 20 (24%) in 14 with one, which missed. Its 16 rates of abstraction are off threefold on average, which passed. Its 12 other rates are off twentyfold, and their changes between like cases by 106%, which missed. The worst are its only two of transition metals: Ti(NMe2)4 with NH3 is ten million times too slow, for no known reason, and Fe(CO)4 with H2, which changes spin, 20,000 times too fast. Its 20 activation energies are off by 7 kJ/mol (42%), which missed. In that order CCSD(T), which lacks that Ti case, is off by 6%, 16%, elevenfold, eightfold and 21%. Four more cases have no calculated rate. Nearly all the rates are of silanes and germanes, and none is of Mo, W, Ru, Rh or Ir, nor of an exchange between centres, a silylation, an addition to an oxo or a transfer of O.", "In 47 random cases with a rate, most of them small, a separate search from other random starts gave one over ten times higher in 1 (2%), by 300,000 times, and over ten times lower in 2.", "DFT refines only the potential's lowest saddle for a stage, unless that fails. "], "molecules": {"AlF3": {"spin": "singlet", "reacting_bonds": ["Al–F 1.64 Å, order 1.15"], "charges_e": ["Al +0.86"], "dipole_D": 0.0, "symmetry_number": 6}, "SiH2I2": {"spin": "singlet", "reacting_bonds": ["Si–I 2.41 Å, order 1.18"], "charges_e": ["Si +0.24"], "dipole_D": 0.84, "symmetry_number": 2}, "AlF2I": {"spin": "singlet", "reacting_bonds": ["Al–I 2.41 Å, order 1.28"], "charges_e": ["Al +0.67"], "dipole_D": 1.06, "symmetry_number": 2}, "SiH2FI": {"spin": "singlet", "reacting_bonds": ["Si–F 1.60 Å, order 1.11"], "charges_e": ["Si +0.39"], "dipole_D": 1.24, "symmetry_number": 1}}, "reaction_enthalpy_at_298_K_kJ_mol": {"ωB97M-V": -20.3, "PW6B95-D3(BJ)": -17.1, "PBE0-D3(BJ)": -15.1, "r²SCAN-D4": -19.4, "CCSD(T)": -15.8, "range": "5.2 kJ/mol, 30% of their mean size", "signs": "agree"}, "of_which_zero_point_kJ_mol": 1.0, "reaction_entropy_at_298_K_J_mol_K": 17.1, "ωB97M-V_reaction_free_energy_at_1_bar_kJ_mol": {"100 °C": -26.8, "200 °C": -28.7, "300 °C": -30.6, "400 °C": -32.5}, "paths": [{"whole_spin": "singlet", "tries": 192, "path": "The lowest found. A lower one may exist.", "stages": [{"saddle_between": "the reactants' complex and the products' complex, by descents in DFT", "imaginary_mode_cm-1": "133i", "enthalpy_over_the_free_reactants_at_298_K_kJ_mol": {"ωB97M-V": -9.3, "PW6B95-D3(BJ)": -15.5, "PBE0-D3(BJ)": -11.6, "r²SCAN-D4": -13.5, "CCSD(T)": -1.8, "range": "13.7 kJ/mol, 132% of their mean size", "signs": "too near zero to tell"}, "of_which_zero_point_kJ_mol": 4.1, "entropy_at_298_K_J_mol_K": -165.4, "parting": ["Al–F 1.80 Å, order 0.62", "Si–I 2.79 Å, order 0.61"], "forming": ["Al–I 2.53 Å, order 0.80", "Si–F 1.85 Å, order 0.55"], "charge_on_the_first_reactants_atoms_e": -0.16, "structure_Å": "Al 0.00 0.00 0.00; F 1.40 -0.36 -0.79; F 0.36 0.10 1.76; F -0.90 1.31 -0.44; I -1.61 -2.61 4.21; Si 0.00 -1.28 2.94; H 0.22 -0.24 3.97; H 1.17 -2.11 2.62; I -1.37 -2.03 0.63"}], "lowest_complexes_found": [{"what": "the products' complex", "enthalpy_over_the_free_reactants_at_298_K_kJ_mol": {"ωB97M-V": -85.3, "PW6B95-D3(BJ)": -81.8, "PBE0-D3(BJ)": -76.6, "r²SCAN-D4": -84.7, "range": "8.7 kJ/mol, 11% of their mean size", "signs": "agree"}, "entropy_at_298_K_J_mol_K": -144.4, "parting": ["Al–F 1.93 Å, order 0.42", "Si–I 4.63 Å, order 0.00"], "forming": ["Al–I 2.44 Å, order 1.19", "Si–F 1.68 Å, order 0.79"], "charge_on_the_first_reactants_atoms_e": -0.16}, {"what": "the reactants' complex", "enthalpy_over_the_free_reactants_at_298_K_kJ_mol": {"ωB97M-V": -55.6, "PW6B95-D3(BJ)": -59.2, "PBE0-D3(BJ)": -57.7, "r²SCAN-D4": -57.9, "range": "3.6 kJ/mol, 6% of their mean size", "signs": "agree"}, "entropy_at_298_K_J_mol_K": -149.3, "parting": ["Al–F 1.67 Å, order 0.99", "Si–I 2.47 Å, order 0.99"], "forming": ["Al–I 2.71 Å, order 0.49", "Si–F 2.83 Å, order 0.06"], "charge_on_the_first_reactants_atoms_e": -0.31}]}], "rates": {"°C": [100, 200, 300, 400], "log10_rate_constant_cm3_per_molecule_and_s": {"ωB97M-V": [-13.8, -13.9, -14.0, -14.0], "PW6B95-D3(BJ)": [-12.9, -13.3, -13.4, -13.5], "PBE0-D3(BJ)": [-13.5, -13.7, -13.8, -13.8], "r²SCAN-D4": [-13.2, -13.5, -13.6, -13.7], "CCSD(T)": [-14.9, -14.8, -14.7, -14.6], "range": [2.0, 1.5, 1.3, 1.1]}, "ωB97M-V_log10_chance_per_collision": [-4.3, -4.4, -4.5, -4.6], "ωB97M-V_limited_at_300_°C_by": "a saddle", "ωB97M-V_tunnelling_factor_at_the_highest_saddle": [1.0, 1.0, 1.0, 1.0]}, "doubts": ["Some of these results are doubtful; see the notes after them."], "notes_on_the_results": {"doubts": ["Its highest saddle lies below the free reactants in electronic energy, where transition-state theory overstates the rate. No barrier was sought on the way into the complex before it."]}, "run_times": ["search over shapes, conformers and spins, with the learned potential OrbMol-v2, 4 runs (4 to 5 atoms): 8 to 14 s each on 4 vCPUs (AMD EPYC, Intel Xeon).", "ωB97X-D3(BJ) relaxations and vibrations, and single points in four functionals, in PySCF, 4 runs (4 to 5 atoms): 55 to 118 s each on 4 vCPUs (AMD EPYC, Intel Xeon).", "search for a reaction's path, with the learned potential OrbMol-v2, 2 runs (9 atoms): 99 to 235 s each on 16 vCPUs (AMD EPYC, Intel Xeon).", "ωB97X-D3(BJ) saddle search and vibrations, and single points in four functionals, in PySCF (9 atoms): 1,568 s on 8 vCPUs (AMD EPYC).", "ωB97X-D3(BJ) relaxation of a complex, its vibrations, and single points in four functionals, in PySCF, 2 runs (9 atoms): 558 to 572 s each on 8 vCPUs (AMD EPYC, Intel Xeon).", "CCSD(T) in a triple-zeta basis, and MP2 in that and a quadruple-zeta one, in PySCF (9 atoms): 1,678 s on 16 vCPUs (AMD EPYC).", "CCSD(T) in a triple-zeta basis, and MP2 in that and a quadruple-zeta one, in PySCF, 2 runs (4 to 5 atoms): 43 to 98 s each on 4 vCPUs (AMD EPYC).", "CCSD(T) in a triple-zeta basis, and MP2 in that and a quadruple-zeta one, in PySCF, 2 runs (4 to 5 atoms): 122 to 127 s each on 8 vCPUs (AMD EPYC)."]}